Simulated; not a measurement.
{"material": "P6/mmm ZrB₂(0001) on P6₃/mmc WS₂(0001)", "family": "metals on semiconductors and insulators", "design": {"substrate": "WS2", "film": "ZrB2", "fit": 1}, "method": "One abrupt interface between two stoichiometric slabs in vacuum, at 0 K, with the film strained to the substrate. Indices are on the axes of each space group's standard setting. Each crystal was relaxed beforehand in r²SCAN+rVV10 in VASP. The learned potential PET-MAD ranked its faces and endings, and with D3 chose the arrangement, and but for magnetic metals and some other magnets set the film's thinning and inner displacements and each slab's far face, which DFT holds as they are. r²SCAN+rVV10 in our DFT code (PAW, 480 eV, dipole correction) relaxed up to 6 Å on each side of the interface, and the same atoms of each slab alone, for up to three pairs of endings. The values are those of the pair with the highest work of separation less the cost of its two cuts, which is the potential's less what the bare slabs gain in DFT. Band edges are those of the unstrained bulk crystals in HSE06, plus any spin–orbit shift from r²SCAN in VASP, lined up by the atoms' potentials in each slab's middle, and followed to the interface along any field there.", "check_against_measurements": {"summary": "The barriers were compared with published measurements on 249 pairs, whatever face was measured and with a pair's two barriers related by its measured gap, and were 0.45 eV off for electrons and 0.53 for holes (root mean square), with the largest misses on wide gaps. Their differences between two substrates under one metal beat predicting none, though for electrons only narrowly without the gaps of over 5 eV, but those between two metals on one substrate didn't: they were 0.44 eV off against 0.38, though 70% of those measured at 0.2 eV or more had the right sign. The works were compared with those of 62 pairs, mostly from liquid drops on ceramics or glass and then raised by 28% (the median by which the solid metals' calculated surface energies exceed their liquids' measured surface tensions), and were 0.76 J/m² too high on average, most of all on nitrides, SiC and diamond, and their differences were worse than predicting none (1.04 against 0.54 J/m²). The dipole is unchecked. Where two metals' barriers were calculated to differ by 0.65 eV or more, the measured difference was typically a third of that, so a ranking of metals is the calculation's, and may not hold in real contacts. The 25 electron barriers that were calculated at 0.6 eV or less, with 1.5 eV or more for holes, were 0.5 eV too low on average. About a fifth of the library was added after this comparison: most of its magnets, ordered alloys and semimetals, every crystal of over 24 atoms, and those with Pr, Nd or a noble gas. Eleven electron barriers with those metals, seven of them Cr's, were then 0.77 eV off, or 0.43 without Cr on BN, which was 2.2 eV too low. Three more were stopped unfinished.", "properties": {"electron barrier": {"bar": "missed, with an error in a change of substrate of 0.63 eV, against a bar of 0.40 and 1.31 for predicting no change", "least_change_taken_as_resolved": "0.65 eV"}, "hole barrier": {"bar": "missed, with an error in a change of substrate of 0.80 eV, against a bar of 0.40 and 1.71 for predicting no change", "least_change_taken_as_resolved": "0.8 eV"}}, "failed": {"a barrier's change between two metals on one substrate": "an error of 0.44 eV, against a bar of 0.40 and 0.38 for predicting no change", "work of separation": "an error in a change of 1.04 J/m², against a bar of 0.45 and 0.54 for predicting no change"}}, "known_limit": "Against measurements of liquid metals on crystals with a gap, this method's works of separation did worse than predicting no change. They are those of ideal, clean faces, and can be many times the measured ones, above all on diamond, SiC and nitrides.", "warnings": ["Nothing tests whether the two crystals would react, or whether this interface could be grown. Other faces, endings or oxygen contents can give very different values."], "substrate": {"formula": "WS2", "space_group": "P6_3/mmc", "lattice_lengths_A": [3.167, 3.167, 12.419], "face": "(0001)", "cells_in_the_ending": 1, "outer_planes_before_relaxing": "S, W at 1.6 Å", "hse06_gap_eV": 1.5, "r2scan_rvv10_gap_without_spin_orbit_coupling_eV": 1.11, "spin_orbit_coupling_included": true, "bare_ionisation_energy_eV": 5.46, "bare_electron_affinity_eV": 3.95}, "film": {"formula": "ZrB2", "space_group": "P6/mmm", "lattice_lengths_A": [3.165, 3.165, 3.547], "face": "(0001)", "cells_in_the_ending": 1, "outer_planes_before_relaxing": "Zr, B₂ at 1.8 Å", "note": "The lattice lengths are the unstrained crystal's, and the bare levels the strained film's.", "bare_work_function_eV": 4.71}, "fit": "1 cell of ZrB₂(0001) on 1 of WS₂(0001), with [2-1-10] along [11-20], in 8.7 Å² and 24 atoms; the film is strained by +0.1% and +0.1% in the plane and +0.1% along its normal", "values": {"electron_barrier_eV": 0.58, "hole_barrier_eV": 0.92, "work_of_separation_J_per_m2": 2.5, "shortest_distance_across_A": 2.6, "interface_dipole_eV": 0.18}, "standard_errors": {}, "definitions": {"electron_barrier_eV": "The substrate's conduction edge less the Fermi level.", "hole_barrier_eV": "The Fermi level less the substrate's valence edge.", "work_of_separation_J_per_m2": "The energy to part the interface into two relaxed slabs, with the film still strained.", "shortest_distance_across_A": "The shortest distance between an atom of the substrate and one of the film.", "interface_dipole_eV": "How far joining raises the film's levels against the substrate's, from where a common vacuum level puts them."}, "search": ["the learned potential PET-MAD, with D3's dispersion, relaxed 32 placings of 2 pairs of endings, and has a work of separation of 3.22 J/m² for this one", "WS₂ ends, before relaxing and in one cell of its face, in S, W at 1.6 Å", "ZrB₂ ends, before relaxing and in one cell of its face, in Zr, B₂ at 1.8 Å"], "other_endings": [], "bonding": "shortest distance across 2.60 Å (Zr–S, the film's atom first); contacts within 1.17 times their covalent radii and 0.7 Å of both atoms' shortest: Zr–S 34.5 per nm² at 2.60–2.61 Å", "structure": {"cell_A": [[3.167, 0.0, 0.0], [-1.584, 2.743, 0.0], [0.0, 0.0, 50.4]], "symbols": "S W S S W S S W S S W S B B Zr B B Zr B B Zr B B Zr", "substrate_atoms": 12, "positions_from_the_learned_potential_A": [[1.58, 0.91, 7.29], [-0.0, 1.83, 8.85], [1.58, 0.91, 10.41], [-0.0, 1.83, 13.47], [1.58, 0.91, 15.03], [-0.0, 1.83, 16.59], [1.58, 0.91, 19.67], [-0.0, 1.83, 21.24], [1.58, 0.91, 22.8], [-0.02, 1.81, 25.83], [1.56, 0.9, 27.38], [-0.03, 1.82, 29.02], [1.55, 2.73, 43.11], [-0.03, 1.82, 43.11], [1.55, 0.9, 41.48], [1.55, 2.73, 39.69], [-0.03, 1.82, 39.69], [1.55, 0.9, 37.93], [1.55, 2.73, 36.15], [-0.03, 1.82, 36.15], [1.55, 0.9, 34.38], [1.55, 2.73, 32.63], [-0.03, 1.82, 32.63], [1.55, 0.9, 30.91]], "relaxed_positions_A": [[1.58, 0.91, 7.29], [-0.0, 1.83, 8.85], [1.58, 0.91, 10.41], [0.0, 1.83, 13.47], [1.58, 0.91, 15.03], [0.0, 1.83, 16.59], [1.58, 0.91, 19.67], [0.0, 1.83, 21.24], [1.58, 0.91, 22.8], [-0.03, 1.81, 25.84], [1.55, 0.9, 27.39], [-0.03, 1.81, 29.05], [1.55, 2.73, 43.13], [-0.03, 1.81, 43.13], [1.55, 0.9, 41.5], [1.55, 2.73, 39.71], [-0.03, 1.82, 39.71], [1.55, 0.9, 37.95], [1.55, 2.73, 36.17], [-0.03, 1.82, 36.17], [1.55, 0.9, 34.4], [1.55, 2.73, 32.64], [-0.04, 1.82, 32.63], [1.55, 0.9, 30.91]], "largest_force_eV_per_A": 0.06}, "run_times": ["structure search with the learned potential PET-MAD and D3 (24 atoms): 81 s on 16 vCPUs (AMD EPYC).", "r²SCAN+rVV10 potentials and edges of a bulk crystal in our DFT code (6 atoms): 7 s on 16 vCPUs (AMD EPYC).", "HSE06 band edges of a bulk crystal in our DFT code (6 atoms): 10 s on 16 vCPUs (AMD EPYC).", "r²SCAN+rVV10 relaxation of a slab in our DFT code, 3 runs (12 to 24 atoms): 15 to 26 s each on 16 vCPUs (AMD EPYC).", "r²SCAN+rVV10 single point of a slab in our DFT code, 3 runs (12 to 24 atoms): 12 to 58 s each on 16 vCPUs (AMD EPYC, Intel Xeon)."]}